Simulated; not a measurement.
{"material": "I4₁/amd TaBO₄(100) on I-42d ZnGeAs₂(101)", "family": "junctions of semiconductors and insulators", "design": {"substrate": "ZnGeAs2", "film": "TaBO4", "fit": 1}, "method": "One abrupt interface between two stoichiometric slabs in vacuum, at 0 K, with the film strained to the substrate. Indices are on the axes of each space group's standard setting. Each crystal was relaxed beforehand in r²SCAN+rVV10 in VASP. The learned potential PET-MAD ranked its faces and endings, and with D3 chose the arrangement, and but for magnetic metals and some other magnets set the film's thinning and inner displacements and each slab's far face, which DFT holds as they are. r²SCAN+rVV10 in our DFT code (PAW, 480 eV, dipole correction) relaxed up to 6 Å on each side of the interface, and the same atoms of each slab alone, for up to three pairs of endings. The values are those of the pair with the highest work of separation less the cost of its two cuts, which is the potential's less what the bare slabs gain in DFT. Band edges are those of the unstrained bulk crystals in HSE06, plus any spin–orbit shift from r²SCAN in VASP, lined up by the atoms' potentials in each slab's middle, and followed to the interface along any field there.", "check_against_measurements": {"summary": "The valence offsets were compared with published measurements on 103 pairs, whatever face was measured, and the conduction offsets on 40, many of them derived from measured gaps. They were 0.91 and 0.93 eV off (root mean square). Half of the valence offsets were within 0.38 eV, but 19 missed by over 1 eV, and the worst by 3.9 eV. Sorted afterwards, those with a face that is said to be made neutral by a partly filled plane, or with a warning of a field, did no better than predicting no change, and those with a gap of over 6 eV were about 1.2 eV off. The work and the dipole are unchecked. About a fifth of the library was added after this comparison: most of its magnets, ordered alloys and semimetals, every crystal of over 24 atoms, and those with Pr, Nd or a noble gas.", "properties": {"valence offset": {"bar": "missed, with a mean error in a change of 0.92 eV, against a bar of 0.35 and 1.76 for predicting no change", "least_change_taken_as_resolved": "0.95 eV"}, "conduction offset": {"bar": "missed, with a mean error in a change of 0.70 eV, against a bar of 0.35 and 1.42 for predicting no change", "least_change_taken_as_resolved": "0.95 eV"}}}, "known_limit": "Our DFT code often warns that a k-mesh, which is shifted off Γ, lacks the crystal's symmetry. For 107 bulk crystals with that warning, the HSE06 gaps were within 0.1 eV of VASP's. Its effect on the slabs is untested.", "warnings": ["Nothing tests how far the two crystals would react in time, or whether this interface could be grown. Other faces, endings or oxygen contents can give very different values."], "caution": "Some of these results are doubtful; see the notes after them.", "substrate": {"formula": "ZnGeAs2", "space_group": "I-42d", "lattice_lengths_A": [5.655, 5.655, 11.166], "face": "(101)", "cells_in_the_ending": 2, "outer_planes_before_relaxing": "Zn, As at 0.6 Å, Zn at 1.3 Å, As₂ at 1.9 Å", "on_the_relaxed_bare_face": "each element's outermost atom lies at a depth of 0.0 Å for As, 0.5 Å for Zn and 2.1 Å for Ge", "hse06_gap_eV": 1.02, "r2scan_rvv10_gap_without_spin_orbit_coupling_eV": 0.65, "spin_orbit_coupling_included": true, "bare_ionisation_energy_eV": 4.98, "bare_electron_affinity_eV": 3.95}, "film": {"formula": "TaBO4", "space_group": "I4_1/amd", "lattice_lengths_A": [6.203, 6.203, 5.486], "face": "(100)", "cells_in_the_ending": 1, "outer_planes_before_relaxing": "O₂, Ta₂B₂O₄ at 1.1 Å, O₂ at 2.2 Å", "on_the_relaxed_bare_face": "each element's outermost atom lies at a depth of 0.0 Å for O, 0.5 Å for B and 1.2 Å for Ta", "note": "The lattice lengths are the unstrained crystal's, and the bare levels the strained film's.", "hse06_gap_eV": 5.29, "r2scan_rvv10_gap_without_spin_orbit_coupling_eV": 4.11, "spin_orbit_coupling_included": true, "bare_ionisation_energy_eV": 8.7, "bare_electron_affinity_eV": 3.4}, "fit": "2 cells of TaBO₄(100) on 2 of ZnGeAs₂(101), with [001] along [010], in 70.8 Å² and 224 atoms; the film is strained by +3.1% and +0.9% in the plane and −0.9% along its normal", "values": {"valence_offset_eV": -4.15, "conduction_offset_eV": 0.12, "work_of_separation_J_per_m2": 0.75, "shortest_distance_across_A": 2.02, "interface_dipole_eV": -0.43, "alignment": "between types I and II, as the two conduction edges are nearly level"}, "standard_errors": {}, "definitions": {"valence_offset_eV": "The film's valence edge less the substrate's.", "conduction_offset_eV": "The film's conduction edge less the substrate's.", "work_of_separation_J_per_m2": "The energy to part the interface into two relaxed slabs, with the film still strained.", "shortest_distance_across_A": "The shortest distance between an atom of the substrate and one of the film.", "interface_dipole_eV": "How far joining raises the film's levels against the substrate's, from where a common vacuum level puts them."}, "search": ["the learned potential PET-MAD, with D3's dispersion, relaxed 32 placings, and has a work of separation of 0.76 J/m² for this one", "ZnGeAs₂(101) is made neutral by a partly filled outer plane, and ends, before relaxing and in 2 cells of its face, in Zn, As at 0.6 Å, Zn at 1.3 Å, As₂ at 1.9 Å", "TaBO₄ ends, before relaxing and in one cell of its face, in O₂, Ta₂B₂O₄ at 1.1 Å, O₂ at 2.2 Å"], "other_endings": [], "bonding": "shortest distance across 2.02 Å (O–Zn, the film's atom first); contacts within 1.17 times their covalent radii and 0.7 Å of both atoms' shortest: O–Zn 2.8 per nm² at 2.02–2.16 Å, Ta–As 1.4 per nm² at 2.75 Å", "structure": {"cell_A": [[5.655, 0.0, 0.0], [0.0, 12.516, 0.0], [0.0, 0.0, 57.6]], "symbols": "Zn As Zn As As Ge Ge As As Ge Ge As As Zn Zn As As Zn Zn As As Ge Ge As As Ge Ge As As Zn Zn As As Zn Zn As As Ge Ge As As Ge Ge As As Zn Zn As As Zn Zn As As Ge Ge As As Ge Ge As As Zn Zn As As Zn Zn As As Ge Ge As As Ge Ge As As Zn As Zn O O Ta Ta B B O O O O O O O O Ta Ta B B O O O O O O O O Ta Ta B B O O O O O O O O Ta Ta B B O O O O O O O O Ta Ta B B O O O O O O O O Ta Ta B B O O O O O O O O Ta Ta B B O O O O O O O O Ta Ta B B O O O O O O O O Ta Ta B B O O O O O O O O Ta Ta B B O O O O O O O O Ta Ta B B O O O O O O O O Ta Ta B B O O O O O O", "substrate_atoms": 80, "positions_from_the_learned_potential_A": [[0.07, 0.34, 7.2], [1.78, 1.79, 6.68], [0.45, 3.41, 7.91], [4.09, 11.48, 8.13], [1.59, 5.56, 8.05], [2.81, 0.98, 8.74], [0.32, 7.19, 9.25], [1.47, 9.25, 9.15], [4.26, 2.87, 9.4], [5.63, 11.01, 10.0], [2.86, 4.76, 9.99], [1.41, 0.38, 10.67], [4.17, 6.7, 10.72], [0.02, 2.28, 11.29], [2.75, 8.64, 11.22], [4.24, 10.44, 11.92], [1.43, 4.18, 11.9], [2.83, 12.32, 12.54], [0.0, 6.06, 12.54], [4.24, 1.69, 13.18], [1.41, 7.95, 13.18], [2.83, 3.57, 13.8], [0.0, 9.83, 13.8], [1.41, 11.72, 14.44], [4.24, 5.46, 14.44], [0.0, 1.08, 15.07], [2.83, 7.34, 15.07], [1.41, 2.97, 15.69], [4.24, 9.22, 15.69], [0.0, 4.85, 16.33], [2.83, 11.11, 16.33], [4.24, 0.48, 16.96], [1.42, 6.74, 16.96], [2.83, 2.36, 17.59], [0.0, 8.62, 17.59], [4.24, 4.25, 18.22], [1.41, 10.5, 18.22], [2.83, 6.13, 18.85], [0.0, 12.39, 18.85], [1.41, 1.75, 19.48], [4.24, 8.01, 19.48], [0.0, 3.64, 20.11], [2.83, 9.9, 20.11], [1.41, 5.52, 20.74], [4.24, 11.78, 20.74], [0.0, 7.41, 21.37], [2.83, 1.15, 21.37], [4.24, 3.03, 22.0], [1.42, 9.29, 22.0], [2.83, 4.92, 22.63], [0.0, 11.17, 22.63], [4.24, 6.8, 23.27], [1.41, 0.54, 23.27], [2.83, 8.68, 23.89], [0.0, 2.43, 23.89], [1.41, 4.31, 24.53], [4.24, 10.57, 24.53], [0.0, 6.19, 25.16], [2.83, 12.45, 25.16], [1.41, 8.08, 25.78], [4.24, 1.82, 25.78], [0.02, 9.99, 26.4], [2.84, 3.71, 26.41], [4.28, 5.57, 27.07], [1.42, 11.87, 27.02], [2.82, 7.43, 27.69], [5.59, 1.16, 27.77], [4.2, 9.34, 28.18], [1.36, 3.11, 28.29], [2.84, 11.25, 28.9], [0.02, 5.03, 29.03], [1.48, 6.86, 29.63], [4.31, 0.5, 29.83], [0.02, 8.8, 30.02], [3.13, 2.57, 29.79], [1.12, 10.87, 30.54], [4.37, 4.27, 30.96], [2.93, 6.26, 31.55], [4.42, 8.26, 31.94], [2.51, 9.78, 32.13], [4.44, 5.29, 50.92], [5.21, 8.42, 50.92], [1.18, 2.16, 49.82], [2.82, 5.29, 49.82], [5.53, 5.29, 50.0], [4.12, 8.42, 50.0], [0.91, 6.38, 50.0], [3.08, 7.32, 50.0], [0.91, 4.2, 50.0], [3.08, 3.25, 50.0], [5.06, 8.42, 48.72], [4.59, 5.29, 48.71], [1.69, 2.16, 47.89], [2.3, 5.29, 47.89], [4.13, 5.29, 46.78], [5.52, 8.42, 46.78], [2.71, 8.42, 46.77], [1.28, 5.29, 46.77], [3.69, 3.28, 46.77], [0.31, 4.17, 46.77], [3.69, 7.3, 46.77], [0.31, 6.41, 46.77], [2.28, 5.29, 45.68], [1.71, 8.42, 45.68], [4.54, 5.29, 44.8], [5.11, 8.42, 44.8], [1.29, 8.42, 43.7], [2.7, 5.29, 43.7], [5.54, 5.29, 43.7], [4.11, 8.42, 43.7], [0.87, 6.4, 43.7], [3.12, 7.31, 43.7], [0.87, 4.18, 43.7], [3.12, 3.27, 43.7], [5.11, 8.42, 42.6], [4.54, 5.29, 42.6], [1.71, 8.42, 41.73], [2.28, 5.29, 41.73], [4.12, 5.29, 40.63], [5.53, 8.42, 40.63], [2.71, 8.42, 40.63], [1.28, 5.29, 40.63], [3.7, 3.27, 40.63], [0.29, 4.18, 40.63], [3.7, 7.31, 40.63], [0.29, 6.4, 40.63], [2.28, 5.29, 39.53], [1.71, 8.42, 39.53], [4.54, 5.29, 38.65], [5.11, 8.42, 38.65], [1.28, 8.42, 37.58], [2.69, 5.29, 37.57], [5.55, 5.28, 37.58], [4.11, 8.42, 37.55], [0.86, 6.39, 37.56], [3.13, 7.3, 37.56], [0.86, 4.17, 37.56], [3.14, 3.28, 37.55], [5.12, 8.42, 36.46], [4.53, 5.27, 36.44], [1.71, 8.4, 35.63], [2.26, 5.26, 35.56], [4.09, 5.29, 34.54], [5.57, 8.42, 34.47], [2.7, 8.41, 34.54], [1.32, 5.32, 34.36], [3.75, 3.27, 34.34], [0.29, 4.21, 34.34], [3.71, 7.3, 34.55], [0.28, 6.4, 34.36], [2.37, 5.39, 33.34], [1.75, 8.46, 33.44], [4.44, 11.55, 50.92], [5.21, 2.16, 50.92], [1.18, 8.42, 49.82], [2.82, 11.55, 49.82], [5.53, 11.55, 50.0], [4.12, 2.16, 50.0], [0.91, 0.13, 50.0], [3.08, 1.07, 50.0], [0.91, 10.45, 50.0], [3.08, 9.51, 50.0], [5.06, 2.16, 48.72], [4.59, 11.55, 48.71], [1.69, 8.42, 47.89], [2.3, 11.55, 47.89], [4.13, 11.55, 46.78], [5.52, 2.16, 46.78], [2.71, 2.16, 46.77], [1.28, 11.55, 46.77], [3.69, 9.54, 46.77], [0.31, 10.43, 46.77], [3.69, 1.05, 46.77], [0.31, 0.15, 46.77], [2.28, 11.55, 45.68], [1.71, 2.16, 45.68], [4.54, 11.55, 44.8], [5.11, 2.16, 44.8], [1.29, 2.16, 43.7], [2.7, 11.55, 43.7], [5.54, 11.55, 43.7], [4.11, 2.16, 43.7], [0.87, 0.14, 43.7], [3.12, 1.05, 43.7], [0.87, 10.44, 43.7], [3.12, 9.53, 43.7], [5.11, 2.16, 42.6], [4.54, 11.55, 42.6], [1.71, 2.16, 41.73], [2.28, 11.55, 41.73], [4.12, 11.55, 40.63], [5.53, 2.16, 40.63], [2.71, 2.16, 40.63], [1.28, 11.55, 40.63], [3.7, 9.53, 40.63], [0.29, 10.44, 40.63], [3.7, 1.05, 40.63], [0.29, 0.14, 40.63], [2.28, 11.55, 39.53], [1.71, 2.16, 39.53], [4.54, 11.55, 38.65], [5.11, 2.16, 38.65], [1.31, 2.16, 37.57], [2.69, 11.55, 37.58], [5.56, 11.56, 37.59], [4.12, 2.16, 37.56], [0.87, 0.16, 37.58], [3.14, 1.05, 37.56], [0.86, 10.44, 37.56], [3.13, 9.54, 37.55], [5.15, 2.16, 36.43], [4.54, 11.59, 36.46], [1.78, 2.16, 35.6], [2.25, 11.6, 35.6], [4.09, 11.56, 34.58], [0.02, 2.17, 34.5], [2.71, 2.16, 34.35], [1.33, 11.54, 34.38], [3.72, 9.54, 34.58], [0.28, 10.45, 34.36], [3.76, 1.06, 34.31], [0.3, 0.12, 34.32], [2.43, 11.45, 33.4], [1.64, 2.17, 33.39]], "relaxed_positions_A": [[0.07, 0.34, 7.2], [1.78, 1.79, 6.68], [0.45, 3.41, 7.91], [4.09, 11.48, 8.13], [1.59, 5.56, 8.05], [2.81, 0.98, 8.74], [0.32, 7.19, 9.25], [1.47, 9.25, 9.15], [4.26, 2.87, 9.4], [5.63, 11.01, 10.0], [2.86, 4.76, 9.99], [1.41, 0.38, 10.67], [4.17, 6.7, 10.72], [0.02, 2.28, 11.29], [2.75, 8.64, 11.22], [4.24, 10.44, 11.92], [1.43, 4.18, 11.9], [2.83, 12.32, 12.54], [0.0, 6.06, 12.54], [4.24, 1.69, 13.18], [1.41, 7.95, 13.18], [2.83, 3.57, 13.8], [0.0, 9.83, 13.8], [1.41, 11.72, 14.44], [4.24, 5.46, 14.44], [0.0, 1.08, 15.07], [2.83, 7.34, 15.07], [1.41, 2.97, 15.69], [4.24, 9.22, 15.69], [0.0, 4.85, 16.33], [2.83, 11.11, 16.33], [4.24, 0.48, 16.96], [1.42, 6.74, 16.96], [2.83, 2.36, 17.59], [0.0, 8.62, 17.59], [4.24, 4.25, 18.22], [1.41, 10.5, 18.22], [2.83, 6.13, 18.85], [0.0, 12.39, 18.85], [1.41, 1.75, 19.48], [4.24, 8.01, 19.48], [0.0, 3.64, 20.11], [2.83, 9.9, 20.11], [1.41, 5.52, 20.74], [4.24, 11.78, 20.74], [0.0, 7.41, 21.37], [2.83, 1.15, 21.37], [4.24, 3.03, 22.0], [1.42, 9.29, 22.0], [2.83, 4.92, 22.63], [0.0, 11.17, 22.63], [4.24, 6.8, 23.27], [1.41, 0.54, 23.27], [2.83, 8.68, 23.89], [0.0, 2.43, 23.89], [1.41, 4.31, 24.53], [4.24, 10.57, 24.53], [0.0, 6.19, 25.16], [2.83, 12.45, 25.16], [1.41, 8.08, 25.78], [4.24, 1.82, 25.78], [0.02, 9.99, 26.4], [2.84, 3.71, 26.4], [4.28, 5.57, 27.08], [1.43, 11.88, 27.04], [2.82, 7.42, 27.66], [5.59, 1.17, 27.77], [4.2, 9.33, 28.19], [1.36, 3.11, 28.3], [2.86, 11.27, 28.91], [0.03, 5.03, 29.02], [1.5, 6.86, 29.62], [4.31, 0.53, 29.85], [0.07, 8.81, 29.99], [3.11, 2.58, 29.81], [1.13, 10.88, 30.56], [4.43, 4.23, 30.98], [3.01, 6.23, 31.46], [4.47, 8.25, 31.93], [2.54, 9.72, 32.03], [4.43, 5.3, 50.9], [5.21, 8.43, 50.9], [1.17, 2.17, 49.8], [2.81, 5.3, 49.8], [5.52, 5.3, 49.98], [4.11, 8.43, 49.98], [0.9, 6.39, 49.98], [3.08, 7.33, 49.98], [0.9, 4.2, 49.98], [3.07, 3.26, 49.98], [5.06, 8.43, 48.7], [4.58, 5.3, 48.7], [1.68, 2.17, 47.87], [2.29, 5.3, 47.87], [4.12, 5.3, 46.76], [5.52, 8.43, 46.76], [2.7, 8.43, 46.75], [1.27, 5.3, 46.75], [3.68, 3.29, 46.75], [0.3, 4.18, 46.75], [3.68, 7.31, 46.75], [0.3, 6.42, 46.75], [2.27, 5.3, 45.66], [1.7, 8.43, 45.66], [4.53, 5.3, 44.79], [5.1, 8.43, 44.79], [1.28, 8.43, 43.68], [2.69, 5.3, 43.68], [5.53, 5.3, 43.68], [4.1, 8.43, 43.68], [0.87, 6.41, 43.68], [3.11, 7.32, 43.68], [0.87, 4.19, 43.68], [3.11, 3.28, 43.68], [5.1, 8.43, 42.58], [4.53, 5.3, 42.58], [1.7, 8.43, 41.71], [2.27, 5.3, 41.71], [4.11, 5.3, 40.61], [5.52, 8.43, 40.61], [2.71, 8.43, 40.61], [1.27, 5.3, 40.61], [3.69, 3.28, 40.61], [0.28, 4.19, 40.61], [3.69, 7.32, 40.61], [0.28, 6.41, 40.61], [2.27, 5.3, 39.51], [1.7, 8.43, 39.51], [4.53, 5.3, 38.63], [5.1, 8.43, 38.64], [1.27, 8.43, 37.54], [2.69, 5.3, 37.53], [5.54, 5.29, 37.55], [4.1, 8.43, 37.52], [0.85, 6.4, 37.54], [3.12, 7.31, 37.54], [0.86, 4.18, 37.54], [3.13, 3.29, 37.53], [5.12, 8.42, 36.44], [4.52, 5.28, 36.42], [1.71, 8.41, 35.61], [2.25, 5.27, 35.56], [4.08, 5.31, 34.5], [5.58, 8.43, 34.43], [2.7, 8.43, 34.51], [1.31, 5.33, 34.34], [3.75, 3.28, 34.32], [0.28, 4.23, 34.33], [3.71, 7.32, 34.54], [0.27, 6.41, 34.35], [2.38, 5.39, 33.35], [1.75, 8.48, 33.42], [4.43, 11.56, 50.9], [5.21, 2.17, 50.9], [1.17, 8.43, 49.8], [2.81, 11.56, 49.8], [5.52, 11.56, 49.98], [4.11, 2.17, 49.98], [0.9, 0.14, 49.98], [3.08, 1.07, 49.98], [0.9, 10.46, 49.98], [3.07, 9.52, 49.98], [5.06, 2.17, 48.7], [4.58, 11.56, 48.7], [1.68, 8.43, 47.87], [2.29, 11.56, 47.87], [4.12, 11.56, 46.76], [5.52, 2.17, 46.76], [2.7, 2.17, 46.75], [1.27, 11.56, 46.75], [3.68, 9.55, 46.75], [0.3, 10.44, 46.75], [3.68, 1.06, 46.75], [0.3, 0.16, 46.75], [2.27, 11.56, 45.66], [1.7, 2.17, 45.66], [4.53, 11.56, 44.79], [5.1, 2.17, 44.79], [1.28, 2.17, 43.68], [2.69, 11.56, 43.68], [5.53, 11.56, 43.68], [4.1, 2.17, 43.68], [0.87, 0.15, 43.68], [3.11, 1.06, 43.68], [0.87, 10.45, 43.68], [3.11, 9.54, 43.68], [5.1, 2.17, 42.58], [4.53, 11.56, 42.58], [1.7, 2.17, 41.71], [2.27, 11.56, 41.71], [4.11, 11.56, 40.61], [5.52, 2.17, 40.61], [2.71, 2.17, 40.61], [1.27, 11.56, 40.61], [3.69, 9.54, 40.61], [0.28, 10.45, 40.61], [3.69, 1.06, 40.61], [0.28, 0.15, 40.61], [2.27, 11.56, 39.51], [1.7, 2.17, 39.51], [4.53, 11.56, 38.63], [5.1, 2.17, 38.64], [1.3, 2.17, 37.54], [2.69, 11.56, 37.54], [5.54, 11.57, 37.56], [4.11, 2.17, 37.54], [0.86, 0.17, 37.56], [3.13, 1.06, 37.54], [0.85, 10.45, 37.54], [3.12, 9.55, 37.53], [5.15, 2.17, 36.41], [4.52, 11.6, 36.44], [1.77, 2.17, 35.58], [2.24, 11.61, 35.59], [4.09, 11.56, 34.53], [-0.01, 2.19, 34.46], [2.72, 2.18, 34.33], [1.33, 11.55, 34.36], [3.73, 9.55, 34.57], [0.27, 10.46, 34.35], [3.76, 1.08, 34.3], [0.28, 0.13, 34.3], [2.44, 11.47, 33.4], [1.63, 2.19, 33.38]], "largest_force_eV_per_A": 0.069}, "notes_on_the_results": {"warnings": ["ZnGeAs₂'s bare levels, and so the dipole, are those of its partly filled plane, and may be far from a real surface's. So may the line-up, where the crystals hardly bond."]}, "run_times": ["structure search with the learned potential PET-MAD and D3 (224 atoms): 724 s on 16 vCPUs (Intel Xeon).", "r²SCAN+rVV10 potentials and edges of a bulk crystal in our DFT code, 2 runs (8 to 12 atoms): 7 s each on 16 vCPUs (AMD EPYC, Intel Xeon).", "HSE06 band edges of a bulk crystal in our DFT code, 2 runs (8 to 12 atoms): 8 to 28 s each on 16 vCPUs (AMD EPYC, Intel Xeon).", "r²SCAN+rVV10 relaxation of a slab in our DFT code, 3 runs (80 to 224 atoms): 125 to 1,325 s each on 16 vCPUs (AMD EPYC).", "r²SCAN+rVV10 single point of a slab in our DFT code, 3 runs (80 to 224 atoms): 81 to 310 s each on 16 vCPUs (Intel Xeon)."]}